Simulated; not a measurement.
{"property": "migration barrier, by several methods", "host": "GaAs", "host_structure": "zinc-blende", "defect": "interstitial P", "charge": -1, "unpaired_electrons": 0, "definition": "The highest point of the lowest path that was found on which the guest can travel without end in at least one direction, counted from the defect's lowest form (a form is a relaxed local minimum), at a fixed charge and spin. As for diffusion in equilibrium, the path needn't pass through that form, though a guest that starts there has to get out of it first. The guest may take a host atom's site while that atom stays beside it (within 3.3 Å for the lowest form, unless the path has a lower one, and about 4.7 Å on the way, or 0.3 Å more in the larger cell). It leaves out the energy to form the defect, and any trapping at others. That path is r²SCAN's, for travel in all three dimensions. A rough first look in r²SCAN tried the charges +3, +1, 0 and −1. This one was taken as the lowest of those over part of the gap. It needn't be the stable one at a given Fermi level.", "in_every_method": "The structures are r²SCAN's, in fixed supercells on the host's r²SCAN lattice, and the other methods' values are at those. A method shares the doubts of those that it builds on. There is no zero-point, thermal or spin–orbit term, and the two functionals have no added dispersion term. The values are for supercells with no spin polarisation, and a state with opposite moments on two parts of the defect can be lower. A charged cell has a uniform background, and no correction, which would nearly cancel in a barrier.", "check_against_measurements": "The measured barriers were of guests and vacancies, mostly in silicon, all under 2.1 eV, and none of a halogen. RPA+ and CCSD(T) came no nearer than r²SCAN. The search can miss a lower form or path, which no later method would mend, and a measured barrier can include trapping or be along a harder direction.", "methods": [{"method": "r²SCAN", "program": "dft", "how": "Plane-wave PAW DFT, on the host's r²SCAN lattice, with the supercell fixed and all atoms free. Forms were relaxed from many starts and joined by climbing-image elastic bands, in r²SCAN at 420 eV, in 64 sites with 2×2×2 k-points. The search then went on from its low forms and hops in 216 sites with one mean-value k-point. In all it took 101 relaxations and 86 bands in r²SCAN. r²SCAN's barrier is from single points on the deciding structures, at 520 eV with 2×2×2 k-points. Those runs were made earlier, and aren't among the times below.", "known_error": "It missed 20 measured barriers in covalent semiconductors by 0.11 eV on average (at worst 0.75 too low).", "barrier_eV": 0.88}, {"method": "HSE06", "program": "dft", "how": "r²SCAN's value, plus the change from r²SCAN to HSE06 in self-consistent single points, in 64 sites at 520 eV with 2×2×2 k-points.", "known_error": "It missed 20 measured barriers in covalent semiconductors by 0.14 eV on average (at worst 0.76 too low).", "barrier_eV": 0.91}, {"method": "RPA+ on r²SCAN's orbitals", "program": "dft", "how": "r²SCAN's value, plus the change from r²SCAN to exact exchange with random-phase correlation and a local short-range correction, evaluated once on r²SCAN's orbitals. That is for the whole cell of 64 sites at 500 eV, without the cores' correlation, at the one k-point (½, ½, 0).", "known_error": "It missed 19 measured barriers in covalent semiconductors by 0.11 eV on average (at worst 0.78 too low). Another k-point moved its change by up to 0.24 eV in a test with a small gap, and by 0.03 or less in four others.", "barrier_eV": 0.89, "each_run_with_its_scf": ["34.3 minutes on 32 vCPUs, with 25 GiB", "30.0 minutes on 32 vCPUs, with 25 GiB"]}, {"method": "RPA+ on HSE06's orbitals", "program": "dft", "how": "HSE06's value, plus the change from HSE06 to exact exchange with random-phase correlation and a local short-range correction, evaluated once on HSE06's orbitals. That is for the whole cell of 64 sites at 500 eV, without the cores' correlation, at the one k-point (½, ½, 0).", "known_error": "It missed 20 measured barriers in covalent semiconductors by 0.11 eV on average (at worst 0.77 too low). Other k-points moved its change by up to 0.05 eV in five hops in Si and Ge.", "barrier_eV": 0.9, "each_run_with_its_scf": ["40.2 minutes on 32 vCPUs, with 32 GiB", "43.3 minutes on 32 vCPUs, with 32 GiB"]}, {"method": "CCSD(T) embedded in RPA+", "program": "dft", "how": "The value in RPA+ on HSE06's orbitals, plus the change when coupled cluster with singles, doubles and perturbative triples replaces it for 64 electrons on and around 1 P, 1 As and 4 Ga, in the same cell and at the same k-point. It keeps about 8 to 11 virtual natural orbitals for each occupied one, with an MP2 correction for more. The rest of the crystal stays in RPA+.", "known_error": "It missed 20 measured barriers in covalent semiconductors by 0.11 eV on average (at worst 0.73 too low). A larger region or more virtual orbitals moved it by up to 0.03 eV in five simple closed-shell hops.", "barrier_eV": 0.88, "each_run_with_its_scf_and_rpa": ["98.9 minutes on 32 vCPUs, with 42 GiB", "93.5 minutes on 32 vCPUs, with 42 GiB"]}], "warnings_in_those_runs": {"correlation_precision": "With these settings, the correlated method runs partly below double precision."}, "structures": {"about": "r²SCAN's places in the smaller cell, in Å, of the atoms near the change, at the minimum and then at the saddle, where like atoms are paired by nearness. The saddle needn't lie beside the minimum, so the arrows needn't show a single hop, and an atom's periodic image may be nearer to the guest than the place that is shown. A star marks CCSD(T)'s region.", "unit_cell_ang": [[5.667, 0.0, 0.0], [0.0, 5.667, 0.0], [0.0, 0.0, 5.667]], "supercell_ang": [[0.0, -11.334, 0.0], [-11.334, 0.0, 0.0], [0.0, 0.0, -11.334]], "atoms": ["P* 0.00 0.00 0.00 → -0.65 0.61 -0.21", "As* 1.14 -1.94 0.01 → 0.87 -1.34 -0.31", "Ga* -0.87 0.58 -2.00 → -0.85 0.42 -2.35", "Ga* 1.96 0.75 0.93 → 2.00 0.40 0.93", "Ga* 2.05 -2.59 -2.05 → 2.09 -2.50 -1.99", "Ga* -0.88 -2.74 0.97 → -0.80 -2.50 0.94", "As -2.34 1.94 -0.54 → -2.59 2.14 -0.31", "Ga -0.87 3.28 0.93 → -0.86 3.26 0.93", "As 3.48 -3.94 -0.55 → 3.43 -3.88 -0.51", "As 0.57 2.01 2.48 → 0.60 1.86 2.37", "As 0.56 -4.01 2.48 → 0.57 -3.90 2.38"]}, "run_times": ["r²SCAN single point, in the DFT code, 2 runs (65 atoms): 33 to 42 s each on 16 vCPUs (AMD EPYC).", "HSE06 single point, in the DFT code, 2 runs (65 atoms): 196 to 240 s each on 16 vCPUs (AMD EPYC).", "RPA+ single point on r²SCAN's orbitals, in the DFT code, 2 runs (65 atoms): 1,800 to 2,061 s each on 32 vCPUs (AMD EPYC).", "RPA+ single point on HSE06's orbitals, in the DFT code, 2 runs (65 atoms): 2,417 to 2,599 s each on 32 vCPUs (AMD EPYC).", "CCSD(T) within RPA+ single point on HSE06's orbitals, in the DFT code, 2 runs (65 atoms): 5,613 to 5,935 s each on 32 vCPUs (AMD EPYC)."]}